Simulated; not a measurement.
{"material": "F-43m BeTe(111)B on Pnma BaSi₂O₅(100)", "family": "junctions of semiconductors and insulators", "design": {"substrate": "BaSi2O5", "film": "BeTe", "fit": 1}, "method": "One abrupt interface between two stoichiometric slabs in vacuum, at 0 K, with the film strained to the substrate. Indices are on the axes of each space group's standard setting. Each crystal was relaxed beforehand in r²SCAN+rVV10 in VASP. The learned potential PET-MAD ranked its faces and endings, and with D3 chose the arrangement, and but for magnetic metals and some other magnets set the film's thinning and inner displacements and each slab's far face, which DFT holds as they are. r²SCAN+rVV10 in our DFT code (PAW, 480 eV, dipole correction) relaxed up to 6 Å on each side of the interface, and the same atoms of each slab alone, for up to three pairs of endings. The values are those of the pair with the highest work of separation less the cost of its two cuts, which is the potential's less what the bare slabs gain in DFT. Band edges are those of the unstrained bulk crystals in HSE06, plus any spin–orbit shift from r²SCAN in VASP, lined up by the atoms' potentials in each slab's middle, and followed to the interface along any field there.", "check_against_measurements": {"summary": "The valence offsets were compared with published measurements on 103 pairs, whatever face was measured, and the conduction offsets on 40, many of them derived from measured gaps. They were 0.91 and 0.93 eV off (root mean square). Half of the valence offsets were within 0.38 eV, but 19 missed by over 1 eV, and the worst by 3.9 eV. Sorted afterwards, those with a face that is said to be made neutral by a partly filled plane, or with a warning of a field, did no better than predicting no change, and those with a gap of over 6 eV were about 1.2 eV off. The work and the dipole are unchecked. About a fifth of the library was added after this comparison: most of its magnets, ordered alloys and semimetals, every crystal of over 24 atoms, and those with Pr, Nd or a noble gas.", "properties": {"valence offset": {"bar": "missed, with a mean error in a change of 0.92 eV, against a bar of 0.35 and 1.76 for predicting no change", "least_change_taken_as_resolved": "0.95 eV"}, "conduction offset": {"bar": "missed, with a mean error in a change of 0.70 eV, against a bar of 0.35 and 1.42 for predicting no change", "least_change_taken_as_resolved": "0.95 eV"}}}, "known_limit": "Our DFT code often warns that a k-mesh, which is shifted off Γ, lacks the crystal's symmetry. For 107 bulk crystals with that warning, the HSE06 gaps were within 0.1 eV of VASP's. Its effect on the slabs is untested.", "warnings": ["Only those faces of BaSi₂O₅ that have small cells were tried, so it may have one of lower energy.", "Nothing tests how far the two crystals would react in time, or whether this interface could be grown. Other faces, endings or oxygen contents can give very different values."], "caution": "Some of these results are doubtful; see the notes after them.", "substrate": {"formula": "BaSi2O5", "space_group": "Pnma", "lattice_lengths_A": [13.518, 7.658, 4.581], "face": "(100)", "cells_in_the_ending": 1, "outer_planes_before_relaxing": "Ba, O₂ at 0.6 Å, Si₂O at 1.8 Å, O₂ at 2.4 Å", "on_the_relaxed_bare_face": "each element's outermost atom lies at a depth of 0.0 Å for Ba, 0.3 Å for O and 1.6 Å for Si", "hse06_gap_eV": 6.68, "r2scan_rvv10_gap_without_spin_orbit_coupling_eV": 5.45, "spin_orbit_coupling_included": true, "bare_ionisation_energy_eV": 6.08, "bare_electron_affinity_eV": -0.6}, "film": {"formula": "BeTe", "space_group": "F-43m", "lattice_lengths_A": [5.645, 5.645, 5.645], "face": "(111)B", "cells_in_the_ending": 4, "outer_planes_before_relaxing": "Be, Te₄ at 2.4 Å", "on_the_relaxed_bare_face": "each element's outermost atom lies at a depth of 0.0 Å for Te and 0.5 Å for Be", "note": "The lattice lengths are the unstrained crystal's, and the bare levels the strained film's.", "hse06_gap_eV": 2.38, "r2scan_rvv10_gap_without_spin_orbit_coupling_eV": 2.3, "spin_orbit_coupling_included": true, "bare_ionisation_energy_eV": 5.5, "bare_electron_affinity_eV": 3.12}, "fit": "8 cells of BeTe(111)B on 3 of BaSi₂O₅(100), with [10-1] along [010], in 105.2 Å² and 256 atoms; the film is strained by −0.6% and −4.1% in the plane and +1.0% along its normal", "values": {"valence_offset_eV": 3.8, "conduction_offset_eV": -0.49, "work_of_separation_J_per_m2": 0.91, "shortest_distance_across_A": 1.49, "interface_dipole_eV": 3.23, "alignment": "straddling (type I), with the lower conduction edge in BeTe and the higher valence edge in BeTe"}, "standard_errors": {}, "definitions": {"valence_offset_eV": "The film's valence edge less the substrate's.", "conduction_offset_eV": "The film's conduction edge less the substrate's.", "work_of_separation_J_per_m2": "The energy to part the interface into two relaxed slabs, with the film still strained.", "shortest_distance_across_A": "The shortest distance between an atom of the substrate and one of the film.", "interface_dipole_eV": "How far joining raises the film's levels against the substrate's, from where a common vacuum level puts them."}, "search": ["the learned potential PET-MAD, with D3's dispersion, relaxed 32 placings of 2 pairs of endings, and has a work of separation of 1.02 J/m² for this one", "BaSi₂O₅ ends, before relaxing and in one cell of its face, in Ba, O₂ at 0.6 Å, Si₂O at 1.8 Å, O₂ at 2.4 Å", "BeTe(111)B is made neutral by a partly filled outer plane, and ends, before relaxing and in 4 cells of its face, in Be, Te₄ at 2.4 Å"], "other_endings": ["in the same DFT with BeTe ending in Te₃, Be₄ at 0.8 Å, which ranks 1.01 J/m² behind: valence offset +0.38 eV, conduction offset −3.92 eV, dipole +0.17 eV and work of separation 0.17 J/m², with a bare ionisation energy of 5.86 eV for BeTe and Te–Ba nearest across (its joined cell's furthest atom, of Be, moved 0.64 Å; less sure, for a field in a slab and states deep in a bare slab's gap)"], "bonding": "shortest distance across 1.49 Å (Be–O, the film's atom first); contacts within 1.17 times their covalent radii and 0.7 Å of both atoms' shortest: Be–O 1.9 per nm² at 1.49–1.52 Å, Te–Ba 5.7 per nm² at 3.34–3.93 Å", "structure": {"cell_A": [[0.0, 7.658, 0.0], [-13.742, 0.0, 0.0], [0.0, 0.0, 56.0]], "symbols": "Ba O O O Si Si O O O O Si Si O O O Ba Ba O O O Si Si O O O O Si Si O O O Ba Ba O O O Si Si O O O O Si Si O O O Ba Ba O O O Si Si O O O O Si Si O O O Ba Ba O O O Si Si O O O O Si Si O O O Ba Ba O O O Si Si O O O O Si Si O O O Ba Ba O O O Si Si O O O O Si Si O O O Ba Ba O O O Si Si O O O O Si Si O O O Ba Ba O O O Si Si O O O O Si Si O O O Ba Be Be Be Te Te Te Te Be Be Be Be Te Te Te Te Be Be Be Be Te Te Te Te Be Be Be Be Te Te Te Te Be Be Be Be Te Te Te Te Be Be Be Be Te Te Te Te Be Be Be Be Te Te Te Te Be Be Be Be Te Te Te Te Be Be Be Be Te Te Te Te Be Be Be Be Te Te Te Te Be Be Be Be Te Te Te Te Be Be Be Be Te Te Te Te Be Be Be Be Te Te Te Te Be Be Be Be Te Te Te Te Be", "substrate_atoms": 144, "positions_from_the_learned_potential_A": [[-5.9, 1.92, 7.22], [-7.98, 3.42, 7.56], [-7.98, 0.41, 7.56], [-8.96, 5.74, 8.54], [-8.51, 7.28, 8.82], [-8.51, 4.21, 8.82], [-5.28, 3.43, 9.35], [-5.28, 0.41, 9.35], [-7.57, 4.27, 10.17], [-7.57, 7.21, 10.17], [-6.24, 0.36, 10.67], [-6.24, 3.47, 10.67], [-6.68, 1.92, 10.95], [-5.66, 4.11, 11.99], [-5.66, 7.38, 11.99], [-8.17, 5.74, 12.56], [-5.58, 1.91, 13.74], [-8.08, 3.55, 14.31], [-8.08, 0.28, 14.31], [-7.01, 5.74, 15.33], [-7.49, 7.29, 15.62], [-7.49, 4.2, 15.62], [-6.17, 3.38, 16.12], [-6.17, 0.45, 16.12], [-8.46, 4.28, 16.94], [-8.46, 7.21, 16.94], [-5.2, 0.37, 17.43], [-5.2, 3.46, 17.43], [-4.72, 1.91, 17.73], [-5.79, 4.11, 18.75], [-5.79, 7.38, 18.75], [-7.87, 5.74, 19.32], [-5.87, 1.91, 20.5], [-7.99, 3.64, 21.06], [-8.02, 0.47, 21.47], [-8.91, 5.8, 22.29], [-8.43, 7.3, 22.75], [-8.57, 4.2, 22.42], [-5.4, 3.4, 22.83], [-5.08, 0.47, 23.11], [-7.68, 4.11, 23.78], [-7.29, 7.15, 23.96], [-6.06, 0.47, 24.39], [-6.22, 3.5, 24.23], [-6.57, 1.97, 24.67], [-5.67, 4.42, 25.39], [-5.44, 7.59, 25.8], [-8.17, 5.55, 26.0], [-1.32, 1.92, 7.22], [-3.4, 3.42, 7.56], [-3.4, 0.41, 7.56], [-4.38, 5.74, 8.54], [-3.93, 7.28, 8.82], [-3.93, 4.21, 8.82], [-0.7, 3.43, 9.35], [-0.7, 0.41, 9.35], [-2.99, 4.27, 10.17], [-2.99, 7.21, 10.17], [-1.66, 0.36, 10.67], [-1.66, 3.47, 10.67], [-2.1, 1.92, 10.95], [-1.08, 4.11, 11.99], [-1.08, 7.38, 11.99], [-3.58, 5.74, 12.56], [-1.0, 1.91, 13.74], [-3.5, 3.55, 14.31], [-3.5, 0.28, 14.31], [-2.43, 5.74, 15.33], [-2.91, 7.29, 15.62], [-2.91, 4.2, 15.62], [-1.59, 3.38, 16.12], [-1.59, 0.45, 16.12], [-3.88, 4.28, 16.94], [-3.88, 7.21, 16.94], [-0.62, 0.37, 17.43], [-0.62, 3.46, 17.43], [-0.14, 1.91, 17.73], [-1.21, 4.11, 18.75], [-1.21, 7.38, 18.75], [-3.29, 5.74, 19.32], [-1.29, 1.91, 20.5], [-3.49, 3.52, 21.01], [-3.41, 0.28, 21.09], [-4.46, 5.74, 22.08], [-3.9, 7.24, 22.41], [-4.04, 4.17, 22.33], [-0.79, 3.36, 22.76], [-0.58, 0.44, 22.87], [-3.09, 4.11, 23.64], [-2.84, 7.01, 23.63], [-1.58, 0.26, 24.17], [-1.74, 3.3, 24.09], [-2.18, 1.76, 24.35], [-1.19, 4.04, 25.36], [-1.03, 7.17, 25.43], [-3.28, 5.52, 25.96], [-10.48, 1.92, 7.22], [-12.56, 3.42, 7.56], [-12.56, 0.41, 7.56], [-13.54, 5.74, 8.54], [-13.09, 7.28, 8.82], [-13.09, 4.21, 8.82], [-9.86, 3.43, 9.35], [-9.86, 0.41, 9.35], [-12.15, 4.27, 10.17], [-12.15, 7.21, 10.17], [-10.82, 0.36, 10.67], [-10.82, 3.47, 10.67], [-11.26, 1.92, 10.95], [-10.24, 4.11, 11.99], [-10.24, 7.38, 11.99], [-12.75, 5.74, 12.56], [-10.16, 1.91, 13.74], [-12.66, 3.55, 14.31], [-12.66, 0.28, 14.31], [-11.59, 5.74, 15.33], [-12.07, 7.29, 15.62], [-12.07, 4.2, 15.62], [-10.75, 3.38, 16.12], [-10.75, 0.45, 16.12], [-13.04, 4.28, 16.94], [-13.04, 7.21, 16.94], [-9.78, 0.37, 17.43], [-9.78, 3.46, 17.43], [-9.3, 1.91, 17.73], [-10.37, 4.11, 18.75], [-10.37, 7.38, 18.75], [-12.45, 5.74, 19.32], [-10.46, 1.91, 20.5], [-12.59, 3.52, 21.01], [-12.31, 0.21, 21.18], [-13.54, 5.74, 22.1], [-13.0, 7.25, 22.45], [-13.18, 4.16, 22.32], [-9.93, 3.38, 22.83], [-9.64, 0.27, 23.65], [-12.25, 4.18, 23.65], [-12.11, 7.18, 23.84], [-10.96, 0.43, 24.55], [-10.86, 3.49, 24.17], [-11.33, 1.99, 24.58], [-10.32, 4.38, 25.35], [-10.8, 7.55, 26.08], [-12.95, 5.45, 25.92], [-7.34, 2.23, 48.78], [-4.09, 4.03, 48.78], [-7.34, 5.83, 48.78], [-5.07, 6.1, 48.72], [-1.87, 0.2, 48.73], [-5.07, 1.97, 48.72], [-1.7, 4.03, 48.65], [-1.72, 0.21, 46.27], [-5.16, 5.95, 46.27], [-1.72, 4.03, 46.16], [-5.16, 2.12, 46.27], [-6.31, 0.2, 45.37], [-2.9, 2.11, 45.37], [-6.33, 4.03, 45.39], [-2.9, 5.96, 45.37], [-2.9, 2.12, 42.95], [-6.34, 0.2, 42.95], [-2.9, 5.94, 42.95], [-6.34, 4.03, 42.95], [-7.5, 2.12, 42.1], [-4.07, 4.03, 42.1], [-7.5, 5.94, 42.1], [-4.07, 0.2, 42.1], [-4.05, 4.03, 39.66], [-7.48, 2.12, 39.66], [-4.05, 0.2, 39.66], [-7.48, 5.94, 39.66], [-1.78, 0.2, 38.81], [-5.21, 5.94, 38.81], [-1.78, 4.03, 38.81], [-5.21, 2.12, 38.81], [-5.19, 5.94, 36.37], [-1.76, 0.2, 36.37], [-5.19, 2.12, 36.37], [-1.76, 4.03, 36.37], [-2.92, 2.12, 35.52], [-6.36, 0.2, 35.52], [-2.92, 5.94, 35.52], [-6.36, 4.03, 35.52], [-6.34, 0.2, 33.08], [-2.9, 2.12, 33.08], [-6.34, 4.03, 33.08], [-2.9, 5.94, 33.08], [-4.08, 4.03, 32.16], [-7.5, 2.1, 32.24], [-4.08, 0.21, 32.29], [-7.52, 5.95, 32.26], [-7.53, 2.09, 29.79], [-3.98, 4.04, 29.65], [-7.62, 5.89, 29.83], [-4.03, 0.22, 29.88], [-5.33, 6.02, 28.93], [-1.89, 0.18, 28.81], [-5.28, 2.06, 28.84], [-1.75, 4.05, 28.85], [-5.36, 0.23, 27.24], [-0.47, 6.06, 48.78], [-10.96, 0.2, 48.78], [-0.47, 2.0, 48.78], [-11.94, 2.27, 48.72], [-8.74, 4.03, 48.73], [-11.94, 5.8, 48.72], [-8.57, 0.21, 48.65], [-8.59, 4.03, 46.27], [-12.03, 2.12, 46.27], [-8.59, 0.21, 46.16], [-12.03, 5.95, 46.27], [-13.19, 4.03, 45.37], [-9.77, 5.94, 45.37], [-13.2, 0.2, 45.39], [-9.77, 2.13, 45.37], [-9.77, 5.94, 42.95], [-13.21, 4.03, 42.95], [-9.77, 2.12, 42.95], [-13.21, 0.2, 42.95], [-0.63, 5.94, 42.1], [-10.94, 0.2, 42.1], [-0.63, 2.12, 42.1], [-10.94, 4.03, 42.1], [-10.92, 0.2, 39.66], [-0.61, 5.94, 39.66], [-10.92, 4.03, 39.66], [-0.61, 2.12, 39.66], [-8.65, 4.03, 38.81], [-12.08, 2.12, 38.81], [-8.65, 0.2, 38.81], [-12.08, 5.94, 38.81], [-12.06, 2.12, 36.37], [-8.63, 4.03, 36.37], [-12.06, 5.94, 36.37], [-8.63, 0.2, 36.37], [-9.79, 5.94, 35.52], [-13.23, 4.03, 35.52], [-9.79, 2.12, 35.52], [-13.23, 0.2, 35.52], [-13.21, 4.03, 33.08], [-9.77, 5.94, 33.08], [-13.21, 0.2, 33.08], [-9.77, 2.12, 33.08], [-10.94, 0.22, 32.32], [-0.65, 5.95, 32.25], [-10.95, 4.02, 32.24], [-0.63, 2.11, 32.19], [-0.74, 6.0, 29.8], [-10.95, 0.31, 29.96], [-0.69, 2.05, 29.68], [-10.91, 3.99, 29.77], [-12.1, 2.1, 28.78], [-8.68, 3.97, 28.94], [-12.08, 6.03, 29.11], [-8.73, 0.18, 28.9], [-10.92, 0.21, 27.53]], "relaxed_positions_A": [[-5.9, 1.92, 7.22], [-7.98, 3.42, 7.56], [-7.98, 0.41, 7.56], [-8.96, 5.74, 8.54], [-8.51, 7.28, 8.82], [-8.51, 4.21, 8.82], [-5.28, 3.43, 9.35], [-5.28, 0.41, 9.35], [-7.57, 4.27, 10.17], [-7.57, 7.21, 10.17], [-6.24, 0.36, 10.67], [-6.24, 3.47, 10.67], [-6.68, 1.92, 10.95], [-5.66, 4.11, 11.99], [-5.66, 7.38, 11.99], [-8.17, 5.74, 12.56], [-5.58, 1.91, 13.74], [-8.08, 3.55, 14.31], [-8.08, 0.28, 14.31], [-7.01, 5.74, 15.33], [-7.49, 7.29, 15.62], [-7.49, 4.2, 15.62], [-6.17, 3.38, 16.12], [-6.17, 0.45, 16.12], [-8.46, 4.28, 16.94], [-8.46, 7.21, 16.94], [-5.2, 0.37, 17.43], [-5.2, 3.46, 17.43], [-4.72, 1.91, 17.73], [-5.79, 4.11, 18.75], [-5.79, 7.38, 18.75], [-7.87, 5.74, 19.32], [-5.87, 1.91, 20.5], [-8.0, 3.64, 21.03], [-8.01, 0.43, 21.4], [-8.94, 5.8, 22.26], [-8.45, 7.3, 22.7], [-8.58, 4.2, 22.39], [-5.41, 3.39, 22.78], [-5.11, 0.46, 23.08], [-7.68, 4.13, 23.74], [-7.33, 7.16, 23.92], [-6.09, 0.47, 24.37], [-6.23, 3.51, 24.19], [-6.6, 1.97, 24.61], [-5.67, 4.43, 25.34], [-5.48, 7.58, 25.77], [-8.16, 5.55, 26.01], [-1.32, 1.92, 7.22], [-3.4, 3.42, 7.56], [-3.4, 0.41, 7.56], [-4.38, 5.74, 8.54], [-3.93, 7.28, 8.82], [-3.93, 4.21, 8.82], [-0.7, 3.43, 9.35], [-0.7, 0.41, 9.35], [-2.99, 4.27, 10.17], [-2.99, 7.21, 10.17], [-1.66, 0.36, 10.67], [-1.66, 3.47, 10.67], [-2.1, 1.92, 10.95], [-1.08, 4.11, 11.99], [-1.08, 7.38, 11.99], [-3.58, 5.74, 12.56], [-1.0, 1.91, 13.74], [-3.5, 3.55, 14.31], [-3.5, 0.28, 14.31], [-2.43, 5.74, 15.33], [-2.91, 7.29, 15.62], [-2.91, 4.2, 15.62], [-1.59, 3.38, 16.12], [-1.59, 0.45, 16.12], [-3.88, 4.28, 16.94], [-3.88, 7.21, 16.94], [-0.62, 0.37, 17.43], [-0.62, 3.46, 17.43], [-0.14, 1.91, 17.73], [-1.21, 4.11, 18.75], [-1.21, 7.38, 18.75], [-3.29, 5.74, 19.32], [-1.29, 1.91, 20.5], [-3.48, 3.52, 20.98], [-3.43, 0.29, 21.05], [-4.48, 5.74, 22.03], [-3.92, 7.24, 22.38], [-4.05, 4.17, 22.3], [-0.8, 3.37, 22.72], [-0.6, 0.44, 22.83], [-3.1, 4.13, 23.61], [-2.85, 7.01, 23.59], [-1.6, 0.27, 24.13], [-1.75, 3.31, 24.06], [-2.2, 1.77, 24.3], [-1.19, 4.05, 25.32], [-1.03, 7.17, 25.37], [-3.29, 5.52, 25.97], [-10.48, 1.92, 7.22], [-12.56, 3.42, 7.56], [-12.56, 0.41, 7.56], [-13.54, 5.74, 8.54], [-13.09, 7.28, 8.82], [-13.09, 4.21, 8.82], [-9.86, 3.43, 9.35], [-9.86, 0.41, 9.35], [-12.15, 4.27, 10.17], [-12.15, 7.21, 10.17], [-10.82, 0.36, 10.67], [-10.82, 3.47, 10.67], [-11.26, 1.92, 10.95], [-10.24, 4.11, 11.99], [-10.24, 7.38, 11.99], [-12.75, 5.74, 12.56], [-10.16, 1.91, 13.74], [-12.66, 3.55, 14.31], [-12.66, 0.28, 14.31], [-11.59, 5.74, 15.33], [-12.07, 7.29, 15.62], [-12.07, 4.2, 15.62], [-10.75, 3.38, 16.12], [-10.75, 0.45, 16.12], [-13.04, 4.28, 16.94], [-13.04, 7.21, 16.94], [-9.78, 0.37, 17.43], [-9.78, 3.46, 17.43], [-9.3, 1.91, 17.73], [-10.37, 4.11, 18.75], [-10.37, 7.38, 18.75], [-12.45, 5.74, 19.32], [-10.46, 1.91, 20.5], [-12.6, 3.52, 20.98], [-12.33, 0.21, 21.14], [-13.54, 5.74, 22.06], [-13.01, 7.25, 22.42], [-13.18, 4.16, 22.3], [-9.94, 3.38, 22.79], [-9.67, 0.32, 23.53], [-12.25, 4.18, 23.62], [-12.11, 7.18, 23.8], [-10.95, 0.44, 24.51], [-10.87, 3.49, 24.15], [-11.35, 1.99, 24.55], [-10.31, 4.39, 25.31], [-10.75, 7.54, 26.02], [-12.96, 5.47, 25.91], [-7.32, 2.25, 48.76], [-4.06, 4.05, 48.77], [-7.32, 5.85, 48.76], [-5.04, 6.11, 48.71], [-1.85, 0.22, 48.72], [-5.04, 1.99, 48.71], [-1.67, 4.05, 48.64], [-1.69, 0.22, 46.26], [-5.13, 5.96, 46.26], [-1.69, 4.05, 46.14], [-5.13, 2.13, 46.26], [-6.29, 0.22, 45.36], [-2.87, 2.12, 45.36], [-6.3, 4.05, 45.38], [-2.87, 5.97, 45.36], [-2.88, 2.13, 42.94], [-6.31, 0.22, 42.94], [-2.88, 5.96, 42.94], [-6.31, 4.04, 42.94], [-7.48, 2.13, 42.09], [-4.04, 4.04, 42.09], [-7.48, 5.96, 42.09], [-4.04, 0.21, 42.09], [-4.02, 4.04, 39.64], [-7.46, 2.13, 39.64], [-4.02, 0.22, 39.64], [-7.46, 5.96, 39.64], [-1.75, 0.21, 38.8], [-5.19, 5.96, 38.8], [-1.75, 4.04, 38.8], [-5.19, 2.13, 38.8], [-5.17, 5.96, 36.35], [-1.73, 0.22, 36.35], [-5.17, 2.13, 36.35], [-1.73, 4.04, 36.35], [-2.9, 2.13, 35.5], [-6.33, 0.21, 35.5], [-2.9, 5.96, 35.5], [-6.33, 4.04, 35.5], [-6.31, 0.22, 33.06], [-2.88, 2.13, 33.06], [-6.31, 4.04, 33.06], [-2.88, 5.96, 33.06], [-4.06, 4.04, 32.14], [-7.48, 2.12, 32.21], [-4.05, 0.22, 32.25], [-7.49, 5.96, 32.23], [-7.48, 2.11, 29.78], [-3.93, 4.06, 29.67], [-7.6, 5.9, 29.83], [-4.0, 0.25, 29.86], [-5.3, 6.03, 28.91], [-1.86, 0.19, 28.78], [-5.24, 2.1, 28.8], [-1.7, 4.05, 28.83], [-5.38, 0.26, 27.22], [-0.45, 6.08, 48.76], [-10.93, 0.22, 48.77], [-0.45, 2.02, 48.76], [-11.91, 2.28, 48.71], [-8.72, 4.05, 48.72], [-11.91, 5.82, 48.71], [-8.54, 0.22, 48.64], [-8.57, 4.05, 46.26], [-12.0, 2.13, 46.26], [-8.56, 0.22, 46.14], [-12.0, 5.96, 46.26], [-13.16, 4.05, 45.36], [-9.74, 5.95, 45.36], [-13.17, 0.22, 45.38], [-9.74, 2.14, 45.36], [-9.75, 5.96, 42.94], [-13.18, 4.04, 42.94], [-9.75, 2.13, 42.94], [-13.18, 0.22, 42.94], [-0.61, 5.96, 42.09], [-10.91, 0.21, 42.09], [-0.61, 2.13, 42.09], [-10.91, 4.04, 42.09], [-10.89, 0.22, 39.64], [-0.59, 5.96, 39.64], [-10.89, 4.04, 39.64], [-0.59, 2.13, 39.64], [-8.62, 4.04, 38.8], [-12.06, 2.13, 38.8], [-8.62, 0.21, 38.8], [-12.06, 5.96, 38.8], [-12.04, 2.13, 36.35], [-8.6, 4.04, 36.35], [-12.04, 5.96, 36.35], [-8.6, 0.22, 36.35], [-9.77, 5.96, 35.5], [-13.2, 4.04, 35.5], [-9.77, 2.13, 35.5], [-13.2, 0.21, 35.5], [-13.18, 4.04, 33.06], [-9.75, 5.96, 33.06], [-13.18, 0.22, 33.06], [-9.75, 2.13, 33.06], [-10.91, 0.23, 32.28], [-0.61, 5.96, 32.22], [-10.92, 4.03, 32.21], [-0.6, 2.12, 32.17], [-0.7, 6.02, 29.79], [-10.92, 0.32, 29.92], [-0.66, 2.05, 29.69], [-10.88, 3.99, 29.77], [-12.08, 2.11, 28.72], [-8.66, 3.97, 28.93], [-12.03, 6.03, 29.07], [-8.67, 0.21, 28.85], [-10.88, 0.21, 27.49]], "largest_force_eV_per_A": 0.055}, "notes_on_the_results": {"warnings": ["The slab of BeTe carries a field, by which its levels are put 0.16 eV lower at the interface than in its middle. The values are less sure for that.", "BeTe's bare levels, and so the dipole, are those of its partly filled plane, and may be far from a real surface's. So may the line-up, where the crystals hardly bond.", "The joined cell has rearranged, moving an atom of Be in BeTe by 2.5 Å, and another search could end elsewhere.", "Alone, the slab of BeTe has rearranged, moving an atom of Be by 3.9 Å. Its bare levels are that slab's, and the work is measured against it."]}, "run_times": ["structure search with the learned potential PET-MAD and D3 (256 atoms): 907 s on 16 vCPUs (AMD EPYC).", "r²SCAN+rVV10 potentials and edges of a bulk crystal in our DFT code, 2 runs (2 to 32 atoms): 4 to 9 s each on 16 vCPUs (AMD EPYC).", "HSE06 band edges of a bulk crystal in our DFT code (32 atoms): 20 s on 60 vCPUs (Intel Xeon).", "HSE06 band edges of a bulk crystal in our DFT code (2 atoms): 6 s on 16 vCPUs (Intel Xeon).", "r²SCAN+rVV10 relaxation of a slab in our DFT code, 5 runs (112 to 256 atoms): 78 to 2,124 s each on 16 vCPUs (AMD EPYC, Intel Xeon).", "r²SCAN+rVV10 single point of a slab in our DFT code, 5 runs (112 to 256 atoms): 119 to 967 s each on 16 vCPUs (AMD EPYC, Intel Xeon)."]}